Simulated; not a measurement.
{"material": "Pnma YF₃(101) on I4₁/a SrZnF₄(112)", "family": "junctions of semiconductors and insulators", "design": {"substrate": "SrZnF4", "film": "YF3", "fit": 1}, "method": "One abrupt interface between two stoichiometric slabs in vacuum, at 0 K, with the film strained to the substrate. Indices are on the axes of each space group's standard setting. Each crystal was relaxed beforehand in r²SCAN+rVV10 in VASP. The learned potential PET-MAD ranked its faces and endings, and with D3 chose the arrangement, and but for magnetic metals and some other magnets set the film's thinning and inner displacements and each slab's far face, which DFT holds as they are. r²SCAN+rVV10 in our DFT code (PAW, 480 eV, dipole correction) relaxed up to 6 Å on each side of the interface, and the same atoms of each slab alone, for up to three pairs of endings. The values are those of the pair with the highest work of separation less the cost of its two cuts, which is the potential's less what the bare slabs gain in DFT. Band edges are those of the unstrained bulk crystals in HSE06, plus any spin–orbit shift from r²SCAN in VASP, lined up by the atoms' potentials in each slab's middle, and followed to the interface along any field there.", "check_against_measurements": {"summary": "The valence offsets were compared with published measurements on 103 pairs, whatever face was measured, and the conduction offsets on 40, many of them derived from measured gaps. They were 0.91 and 0.93 eV off (root mean square). Half of the valence offsets were within 0.38 eV, but 19 missed by over 1 eV, and the worst by 3.9 eV. Sorted afterwards, those with a face that is said to be made neutral by a partly filled plane, or with a warning of a field, did no better than predicting no change, and those with a gap of over 6 eV were about 1.2 eV off. The work and the dipole are unchecked. About a fifth of the library was added after this comparison: most of its magnets, ordered alloys and semimetals, every crystal of over 24 atoms, and those with Pr, Nd or a noble gas.", "properties": {"valence offset": {"bar": "missed, with a mean error in a change of 0.92 eV, against a bar of 0.35 and 1.76 for predicting no change", "least_change_taken_as_resolved": "0.95 eV"}, "conduction offset": {"bar": "missed, with a mean error in a change of 0.70 eV, against a bar of 0.35 and 1.42 for predicting no change", "least_change_taken_as_resolved": "0.95 eV"}}}, "known_limit": "Our DFT code often warns that a k-mesh, which is shifted off Γ, lacks the crystal's symmetry. For 107 bulk crystals with that warning, the HSE06 gaps were within 0.1 eV of VASP's. Its effect on the slabs is untested.", "warnings": ["Nothing tests how far the two crystals would react in time, or whether this interface could be grown. Other faces, endings or oxygen contents can give very different values."], "caution": "Some of these results are doubtful; see the notes after them.", "substrate": {"formula": "SrZnF4", "space_group": "I4_1/a", "lattice_lengths_A": [5.427, 5.427, 11.55], "face": "(112)", "cells_in_the_ending": 1, "outer_planes_before_relaxing": "F, F₂ at 0.5 Å, Sr₂Zn₂F at 1.2 Å, F at 1.6 Å", "on_the_relaxed_bare_face": "each element's outermost atom lies at a depth of 0.0 Å for F, 0.8 Å for Zn and 0.9 Å for Sr", "hse06_gap_eV": 7.66, "r2scan_rvv10_gap_without_spin_orbit_coupling_eV": 5.89, "spin_orbit_coupling_included": true, "bare_ionisation_energy_eV": 9.67, "bare_electron_affinity_eV": 2.01}, "film": {"formula": "YF3", "space_group": "Pnma", "lattice_lengths_A": [6.37, 6.835, 4.34], "face": "(101)", "cells_in_the_ending": 1, "outer_planes_before_relaxing": "F, F at 0.6 Å, F₂ at 1.0 Å, Y at 1.3 Å (the cut goes through a plane of F₂, and leaves it partly filled, with F)", "on_the_relaxed_bare_face": "each element's outermost atom lies at a depth of 0.0 Å for F and 1.3 Å for Y", "note": "The lattice lengths are the unstrained crystal's, and the bare levels the strained film's.", "hse06_gap_eV": 10.31, "r2scan_rvv10_gap_without_spin_orbit_coupling_eV": 8.72, "spin_orbit_coupling_included": true, "bare_ionisation_energy_eV": 10.92, "bare_electron_affinity_eV": 0.61}, "fit": "1 cell of YF₃(101) on 1 of SrZnF₄(112), with [010] along [11-1], in 53.2 Å² and 168 atoms; the film is strained by +1.4% and −0.4% in the plane and −0.1% along its normal", "values": {"valence_offset_eV": -0.61, "conduction_offset_eV": 2.05, "work_of_separation_J_per_m2": 0.99, "shortest_distance_across_A": 2.09, "interface_dipole_eV": 0.65, "alignment": "straddling (type I), with the lower conduction edge in SrZnF₄ and the higher valence edge in SrZnF₄"}, "standard_errors": {}, "definitions": {"valence_offset_eV": "The film's valence edge less the substrate's.", "conduction_offset_eV": "The film's conduction edge less the substrate's.", "work_of_separation_J_per_m2": "The energy to part the interface into two relaxed slabs, with the film still strained.", "shortest_distance_across_A": "The shortest distance between an atom of the substrate and one of the film.", "interface_dipole_eV": "How far joining raises the film's levels against the substrate's, from where a common vacuum level puts them."}, "search": ["the learned potential PET-MAD, with D3's dispersion, relaxed 32 placings, and has a work of separation of 0.95 J/m² for this one", "SrZnF₄ ends, before relaxing and in one cell of its face, in F, F₂ at 0.5 Å, Sr₂Zn₂F at 1.2 Å, F at 1.6 Å", "YF₃ ends, before relaxing and in one cell of its face, in F, F at 0.6 Å, F₂ at 1.0 Å, Y at 1.3 Å (the cut goes through a plane of F₂, and leaves it partly filled, with F)"], "other_endings": [], "bonding": "shortest distance across 2.09 Å (F–Zn, the film's atom first); contacts within 1.17 times their covalent radii and 0.7 Å of both atoms' shortest: F–Zn 1.9 per nm² at 2.09 Å, Y–F 7.5 per nm² at 2.25–2.49 Å, F–Sr 7.5 per nm² at 2.37–2.87 Å", "structure": {"cell_A": [[6.934, 0.0, 0.0], [0.0, 7.674, 0.0], [0.0, 0.0, 53.76]], "symbols": "F F F F Sr Sr Zn Zn F F F F F F F F Sr Sr Zn Zn F F F F F F F F Sr Sr Zn Zn F F F F F F F F Sr Sr Zn Zn F F F F F F F F Sr Sr Zn Zn F F F F F F F F Sr Sr Zn Zn F F F F F F F F Y Y F F F F Y Y F F F F F F F F Y Y F F F F Y Y F F F F F F F F Y Y F F F F Y Y F F F F F F F F Y Y F F F F Y Y F F F F F F F F Y Y F F F F Y Y F F F F F F F F Y Y F F F F Y Y F F F F", "substrate_atoms": 72, "positions_from_the_learned_potential_A": [[0.67, 4.0, 6.89], [3.84, 6.05, 6.99], [1.49, 0.56, 6.94], [4.16, 1.64, 7.37], [6.6, 1.85, 7.78], [3.05, 3.9, 7.76], [6.7, 5.42, 8.04], [3.12, 7.64, 7.7], [5.43, 4.03, 8.31], [1.59, 5.68, 8.65], [6.09, 7.19, 8.48], [1.68, 2.37, 9.1], [3.29, 7.49, 9.65], [5.97, 2.14, 10.15], [3.55, 4.12, 10.22], [6.38, 5.35, 10.57], [1.92, 5.79, 11.01], [5.37, 7.61, 10.93], [1.92, 1.93, 10.95], [5.3, 3.76, 10.93], [0.88, 0.33, 11.25], [3.63, 1.6, 11.75], [1.25, 3.53, 11.79], [3.97, 6.08, 12.26], [5.43, 3.52, 12.86], [1.22, 6.07, 13.34], [5.77, 0.32, 13.37], [1.58, 1.61, 13.87], [4.03, 1.92, 14.16], [0.56, 3.84, 14.16], [4.03, 5.76, 14.16], [0.56, 0.0, 14.16], [3.02, 4.15, 14.44], [5.76, 5.43, 14.94], [3.37, 7.36, 14.98], [6.1, 2.24, 15.46], [0.62, 7.35, 16.05], [3.34, 2.23, 16.53], [0.96, 4.16, 16.57], [3.7, 5.45, 17.07], [6.15, 5.76, 17.35], [2.69, 0.0, 17.35], [6.15, 1.92, 17.35], [2.69, 3.84, 17.35], [5.14, 0.31, 17.64], [0.95, 1.6, 18.14], [5.5, 3.53, 18.18], [1.29, 6.08, 18.66], [2.74, 3.52, 19.25], [5.41, 6.0, 19.69], [3.15, 0.34, 19.79], [5.86, 1.6, 20.16], [1.36, 1.73, 20.68], [4.81, 3.8, 20.53], [1.42, 5.52, 20.45], [4.92, 7.65, 20.48], [0.37, 3.98, 20.83], [3.07, 5.47, 21.4], [0.58, 7.05, 21.3], [3.34, 2.54, 22.03], [4.93, 7.63, 22.41], [0.12, 1.87, 22.85], [5.42, 4.76, 22.74], [0.57, 4.47, 24.35], [3.62, 6.12, 23.7], [6.91, 7.11, 23.66], [3.08, 2.05, 23.93], [6.18, 3.3, 23.74], [2.27, 0.42, 23.28], [4.95, 2.18, 24.67], [3.01, 3.96, 24.42], [5.27, 5.77, 25.45], [5.21, 6.62, 46.87], [5.21, 2.67, 46.33], [0.37, 4.39, 46.09], [3.11, 4.39, 46.09], [5.21, 0.67, 45.53], [5.2, 4.77, 45.42], [0.49, 1.3, 45.32], [2.99, 1.3, 45.31], [6.6, 6.65, 44.76], [3.81, 6.65, 44.76], [1.74, 3.3, 44.77], [1.74, 7.4, 44.15], [6.49, 3.46, 43.92], [3.92, 3.46, 43.92], [1.74, 5.2, 43.54], [5.21, 1.05, 43.35], [1.74, 1.74, 42.99], [5.21, 5.39, 42.67], [0.46, 7.09, 42.32], [3.02, 7.09, 42.32], [5.21, 3.23, 42.05], [5.21, 7.32, 41.55], [0.46, 3.8, 41.5], [3.02, 3.8, 41.5], [6.5, 1.5, 41.15], [3.91, 1.5, 41.16], [1.74, 5.65, 41.08], [1.74, 2.11, 40.63], [6.5, 5.91, 40.31], [3.91, 5.91, 40.31], [1.74, 7.6, 39.91], [5.21, 3.55, 39.76], [1.74, 4.18, 39.3], [5.21, 0.13, 39.16], [0.45, 1.82, 38.76], [3.03, 1.82, 38.76], [5.21, 5.63, 38.43], [5.21, 2.09, 37.99], [0.45, 6.24, 37.91], [3.03, 6.24, 37.91], [6.5, 3.93, 37.57], [3.91, 3.93, 37.57], [1.74, 0.4, 37.5], [1.74, 4.54, 37.05], [6.5, 0.67, 36.73], [3.91, 0.67, 36.73], [1.74, 2.36, 36.33], [5.21, 5.99, 36.18], [1.74, 6.61, 35.72], [5.21, 2.56, 35.57], [0.45, 4.26, 35.18], [3.03, 4.26, 35.18], [5.21, 0.39, 34.85], [5.21, 4.52, 34.41], [0.45, 0.99, 34.33], [3.03, 0.99, 34.33], [6.5, 6.37, 33.99], [3.91, 6.37, 33.99], [1.74, 2.84, 33.91], [1.74, 6.97, 33.47], [6.5, 3.1, 33.15], [3.91, 3.1, 33.15], [1.74, 4.79, 32.75], [5.21, 0.74, 32.6], [1.74, 1.37, 32.14], [5.21, 5.0, 31.99], [0.45, 6.69, 31.6], [3.03, 6.69, 31.6], [5.21, 2.82, 31.27], [5.2, 6.95, 30.82], [0.45, 3.45, 30.77], [3.04, 3.45, 30.74], [6.5, 1.12, 30.42], [3.91, 1.12, 30.43], [1.74, 5.29, 30.32], [1.73, 1.77, 29.91], [6.49, 5.55, 29.56], [3.92, 5.54, 29.55], [1.74, 7.26, 29.2], [5.25, 3.15, 28.95], [1.71, 3.82, 28.56], [5.21, 7.43, 28.3], [0.43, 1.5, 28.05], [3.05, 1.48, 28.06], [5.21, 5.22, 27.62], [5.19, 1.66, 27.11], [0.44, 5.86, 27.21], [3.04, 5.86, 27.2], [6.48, 3.5, 26.61], [3.9, 3.54, 26.79], [1.75, 0.08, 26.89], [1.73, 4.19, 26.29], [6.67, 0.46, 25.87], [3.75, 0.38, 25.86], [1.78, 2.04, 25.59], [1.76, 6.37, 25.16]], "relaxed_positions_A": [[0.67, 4.0, 6.89], [3.84, 6.05, 6.99], [1.49, 0.56, 6.94], [4.16, 1.64, 7.37], [6.6, 1.85, 7.78], [3.05, 3.9, 7.76], [6.7, 5.42, 8.04], [3.12, 7.64, 7.7], [5.43, 4.03, 8.31], [1.59, 5.68, 8.65], [6.09, 7.19, 8.48], [1.68, 2.37, 9.1], [3.29, 7.49, 9.65], [5.97, 2.14, 10.15], [3.55, 4.12, 10.22], [6.38, 5.35, 10.57], [1.92, 5.79, 11.01], [5.37, 7.61, 10.93], [1.92, 1.93, 10.95], [5.3, 3.76, 10.93], [0.88, 0.33, 11.25], [3.63, 1.6, 11.75], [1.25, 3.53, 11.79], [3.97, 6.08, 12.26], [5.43, 3.52, 12.86], [1.22, 6.07, 13.34], [5.77, 0.32, 13.37], [1.58, 1.61, 13.87], [4.03, 1.92, 14.16], [0.56, 3.84, 14.16], [4.03, 5.76, 14.16], [0.56, 0.0, 14.16], [3.02, 4.15, 14.44], [5.76, 5.43, 14.94], [3.37, 7.36, 14.98], [6.1, 2.24, 15.46], [0.62, 7.35, 16.05], [3.34, 2.23, 16.53], [0.96, 4.16, 16.57], [3.7, 5.45, 17.07], [6.15, 5.76, 17.35], [2.69, 0.0, 17.35], [6.15, 1.92, 17.35], [2.69, 3.84, 17.35], [5.14, 0.31, 17.64], [0.95, 1.6, 18.14], [5.5, 3.53, 18.18], [1.29, 6.08, 18.66], [2.74, 3.52, 19.25], [5.39, 6.0, 19.68], [3.14, 0.34, 19.78], [5.85, 1.6, 20.15], [1.36, 1.74, 20.69], [4.81, 3.81, 20.54], [1.42, 5.53, 20.46], [4.91, 7.66, 20.48], [0.37, 3.99, 20.8], [3.07, 5.48, 21.4], [0.56, 7.07, 21.29], [3.34, 2.54, 22.03], [4.92, 7.64, 22.4], [0.1, 1.89, 22.84], [5.42, 4.77, 22.73], [0.59, 4.48, 24.32], [3.62, 6.13, 23.69], [6.9, 7.12, 23.66], [3.08, 2.05, 23.93], [6.18, 3.32, 23.76], [2.25, 0.43, 23.26], [4.96, 2.17, 24.66], [3.03, 3.97, 24.41], [5.29, 5.78, 25.42], [5.22, 6.61, 46.82], [5.22, 2.66, 46.29], [0.38, 4.38, 46.04], [3.12, 4.38, 46.04], [5.21, 0.66, 45.48], [5.21, 4.76, 45.38], [0.49, 1.29, 45.27], [3.0, 1.29, 45.27], [6.61, 6.64, 44.71], [3.82, 6.64, 44.71], [1.75, 3.29, 44.72], [1.75, 7.39, 44.11], [6.5, 3.45, 43.87], [3.93, 3.45, 43.87], [1.75, 5.19, 43.5], [5.22, 1.04, 43.31], [1.75, 1.73, 42.94], [5.22, 5.38, 42.63], [0.47, 7.07, 42.28], [3.03, 7.08, 42.28], [5.21, 3.22, 42.01], [5.21, 7.31, 41.51], [0.47, 3.79, 41.46], [3.03, 3.79, 41.45], [6.51, 1.49, 41.11], [3.92, 1.49, 41.11], [1.75, 5.63, 41.03], [1.75, 2.09, 40.59], [6.51, 5.9, 40.26], [3.92, 5.9, 40.26], [1.75, 7.59, 39.87], [5.22, 3.54, 39.72], [1.75, 4.17, 39.26], [5.22, 0.12, 39.11], [0.46, 1.81, 38.71], [3.04, 1.81, 38.71], [5.21, 5.62, 38.39], [5.22, 2.08, 37.94], [0.46, 6.22, 37.87], [3.04, 6.22, 37.87], [6.51, 3.92, 37.53], [3.92, 3.92, 37.53], [1.75, 0.39, 37.45], [1.75, 4.53, 37.01], [6.51, 0.66, 36.68], [3.92, 0.66, 36.68], [1.75, 2.35, 36.29], [5.22, 5.97, 36.14], [1.75, 6.6, 35.67], [5.22, 2.55, 35.53], [0.46, 4.24, 35.13], [3.04, 4.25, 35.13], [5.21, 0.38, 34.81], [5.22, 4.51, 34.36], [0.46, 0.98, 34.29], [3.04, 0.98, 34.28], [6.51, 6.35, 33.94], [3.92, 6.35, 33.95], [1.75, 2.83, 33.87], [1.75, 6.96, 33.42], [6.51, 3.09, 33.1], [3.92, 3.09, 33.1], [1.75, 4.78, 32.71], [5.22, 0.73, 32.56], [1.75, 1.36, 32.09], [5.22, 4.99, 31.95], [0.46, 6.68, 31.55], [3.04, 6.68, 31.55], [5.21, 2.81, 31.22], [5.21, 6.94, 30.77], [0.45, 3.44, 30.73], [3.05, 3.44, 30.7], [6.51, 1.11, 30.38], [3.92, 1.12, 30.38], [1.75, 5.28, 30.29], [1.74, 1.77, 29.88], [6.5, 5.54, 29.52], [3.93, 5.54, 29.51], [1.75, 7.26, 29.16], [5.26, 3.15, 28.91], [1.72, 3.82, 28.52], [5.22, 7.42, 28.27], [0.44, 1.51, 28.02], [3.06, 1.48, 28.03], [5.22, 5.22, 27.59], [5.19, 1.66, 27.09], [0.45, 5.86, 27.18], [3.06, 5.86, 27.15], [6.49, 3.5, 26.58], [3.9, 3.54, 26.77], [1.76, 0.08, 26.87], [1.73, 4.2, 26.27], [6.67, 0.47, 25.85], [3.74, 0.39, 25.82], [1.79, 2.05, 25.57], [1.75, 6.38, 25.13]], "largest_force_eV_per_A": 0.066}, "notes_on_the_results": {"warnings": ["YF₃'s bare levels, and so the dipole, are those of its partly filled plane, and may be far from a real surface's. So may the line-up, where the crystals hardly bond.", "The joined cell has rearranged, moving an atom of F in SrZnF₄ by 1.4 Å, and another search could end elsewhere."]}, "run_times": ["structure search with the learned potential PET-MAD and D3 (168 atoms): 628 s on 16 vCPUs (AMD EPYC).", "r²SCAN+rVV10 potentials and edges of a bulk crystal in our DFT code, 2 runs (12 to 16 atoms): 5 to 11 s each on 16 vCPUs (AMD EPYC, Intel Xeon).", "HSE06 band edges of a bulk crystal in our DFT code, 2 runs (12 to 16 atoms): 9 to 19 s each on 16 vCPUs (AMD EPYC, Intel Xeon).", "r²SCAN+rVV10 relaxation of a slab in our DFT code, 3 runs (72 to 168 atoms): 25 to 358 s each on 16 vCPUs (AMD EPYC, Intel Xeon).", "r²SCAN+rVV10 single point of a slab in our DFT code, 3 runs (72 to 168 atoms): 52 to 220 s each on 16 vCPUs (AMD EPYC, Intel Xeon)."]}